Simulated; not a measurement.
{"material": "C2/m Ni₃Sn₄(100) on Pnna BiNbO₄(100)", "family": "metals on semiconductors and insulators", "design": {"substrate": "BiNbO4", "film": "Ni3Sn4", "fit": 1}, "method": "One abrupt interface between two stoichiometric slabs in vacuum, at 0 K, with the film strained to the substrate. Indices are on the axes of each space group's standard setting. Each crystal was relaxed beforehand in r²SCAN+rVV10 in VASP. The learned potential PET-MAD ranked its faces and endings, and with D3 chose the arrangement, and but for magnetic metals and some other magnets set the film's thinning and inner displacements and each slab's far face, which DFT holds as they are. r²SCAN+rVV10 in our DFT code (PAW, 480 eV, dipole correction) relaxed up to 6 Å on each side of the interface, and the same atoms of each slab alone, for up to three pairs of endings. The values are those of the pair with the highest work of separation less the cost of its two cuts, which is the potential's less what the bare slabs gain in DFT. That pair's bare substrate is then looked up in a table, made once beforehand, of the slabs that this library's calculations relaxed for the same cut of that face. The lowest in the same cell and on the same k-mesh is taken, unless one on another mesh, or in a smaller cell that tiles this one, is clearly lower. Any with more paired anions is passed over. The table's slab is run as it stands, in this cell and on this k-mesh, and here it's 0.06 J/m² lower than the search's own. So the work of separation, the substrate's bare levels and the dipole are that slab's. The field that carries the joined cell's band edges to the interface is still fitted with the search's own slab. That pair's bare film is then compared, by its shape, with a table, made once beforehand, of the substrates that this library's calculations relaxed for the same cut of its face. Here the most like of them lies clearly above the lowest in a cell that tiles this one, of those with no more paired anions. So the film is also started from that lowest slab, strained to fit, and relaxed and run in the same way as the search's. It ends 0.33 J/m² lower, so the work of separation, the film's bare levels and the dipole are that film's. Band edges are those of the unstrained bulk crystals in HSE06, plus any spin–orbit shift, lined up by the atoms' potentials in each slab's middle, and followed to the interface along any field there. The spin–orbit shifts of BiNbO₄ are HSE06's own, on that build. They're how far the whole zone's edges move, against the mean potential, when the coupling is turned on.", "check_against_measurements": {"summary": "The barriers were compared with published measurements on 249 pairs, whatever face was measured and with a pair's two barriers related by its measured gap, and were 0.45 eV off for electrons and 0.53 for holes (root mean square), with the largest misses on wide gaps. Their differences between two substrates under one metal beat predicting none, though for electrons only narrowly without the gaps of over 5 eV, but those between two metals on one substrate didn't: they were 0.44 eV off against 0.38, though 70% of those measured at 0.2 eV or more had the right sign. The works were compared with those of 62 pairs, mostly from liquid drops on ceramics or glass and then raised by 28% (the median by which the solid metals' calculated surface energies exceed their liquids' measured surface tensions), and were 0.76 J/m² too high on average, most of all on nitrides, SiC and diamond, and their differences were worse than predicting none (1.04 against 0.54 J/m²). The dipole is unchecked. Where two metals' barriers were calculated to differ by 0.65 eV or more, the measured difference was typically a third of that, so a ranking of metals is the calculation's, and may not hold in real contacts. The 25 electron barriers that were calculated at 0.6 eV or less, with 1.5 eV or more for holes, were 0.5 eV too low on average. About a fifth of the library was added after this comparison: most of its magnets, ordered alloys and semimetals, every crystal of over 24 atoms, and those with Pr, Nd or a noble gas. Eleven electron barriers with those metals, seven of them Cr's, were then 0.77 eV off, or 0.43 without Cr on BN, which was 2.2 eV too low. Three more were stopped unfinished.", "properties": {"electron barrier": {"bar": "missed, with an error in a change of substrate of 0.63 eV, against a bar of 0.40 and 1.31 for predicting no change", "least_change_taken_as_resolved": "0.65 eV"}, "hole barrier": {"bar": "missed, with an error in a change of substrate of 0.80 eV, against a bar of 0.40 and 1.71 for predicting no change", "least_change_taken_as_resolved": "0.8 eV"}}, "failed": {"a barrier's change between two metals on one substrate": "an error of 0.44 eV, against a bar of 0.40 and 0.38 for predicting no change", "work of separation": "an error in a change of 1.04 J/m², against a bar of 0.45 and 0.54 for predicting no change"}}, "known_limit": "Against measurements of liquid metals on crystals with a gap, this method's works of separation did worse than predicting no change. They are those of ideal, clean faces, and can be many times the measured ones, above all on diamond, SiC and nitrides.", "warnings": ["Nothing tests how far the two crystals would react in time, or whether this interface could be grown. Other faces, endings or oxygen contents can give very different values."], "caution": "Some of these results are doubtful; see the notes after them.", "substrate": {"formula": "BiNbO4", "space_group": "Pnna", "lattice_lengths_A": [5.681, 11.672, 4.98], "face": "(100)", "cells_in_the_ending": 1, "outer_planes_before_relaxing": "O₂, NbO₂ at 0.3 Å, Bi₂ at 1.0 Å, NbO₂ at 1.6 Å", "on_the_relaxed_bare_face": "each element's outermost atom lies at a depth of 0.0 Å for O, 0.3 Å for Bi and 1.2 Å for Nb", "hse06_gap_eV": 4.03, "r2scan_rvv10_gap_without_spin_orbit_coupling_eV": 3.42, "spin_orbit_coupling_included": true, "bare_ionisation_energy_eV": 7.2, "bare_electron_affinity_eV": 3.17}, "film": {"formula": "Ni3Sn4", "space_group": "C2/m", "lattice_lengths_A": [12.135, 4.041, 5.201], "face": "(100)", "cells_in_the_ending": 1, "outer_planes_before_relaxing": "Ni, Sn at 0.8 Å, Sn at 2.0 Å, Ni at 2.5 Å", "on_the_relaxed_bare_face": "each element's outermost atom lies at a depth of 0.0 Å for Sn and 0.3 Å for Ni", "note": "The lattice lengths are the unstrained crystal's, and the bare levels the strained film's.", "bare_work_function_eV": 4.43}, "fit": "3 cells of Ni₃Sn₄(100) on 1 of BiNbO₄(100), with [001] along [001], in 58.1 Å² and 126 atoms; the film is strained by −3.7% and −4.2% in the plane and +3.9% along its normal", "values": {"electron_barrier_eV": 1.16, "hole_barrier_eV": 2.87, "work_of_separation_J_per_m2": 0.76, "shortest_distance_across_A": 1.89, "interface_dipole_eV": 0.1}, "standard_errors": {}, "definitions": {"electron_barrier_eV": "The substrate's conduction edge less the Fermi level.", "hole_barrier_eV": "The Fermi level less the substrate's valence edge.", "work_of_separation_J_per_m2": "The energy to part the interface into two relaxed slabs, with the film still strained.", "shortest_distance_across_A": "The shortest distance between an atom of the substrate and one of the film.", "interface_dipole_eV": "How far joining raises the film's levels against the substrate's, from where a common vacuum level puts them."}, "search": ["the learned potential PET-MAD, with D3's dispersion, relaxed 40 placings of 3 pairs of endings, and has a work of separation of 1.28 J/m² for this one, against its own bare slabs", "BiNbO₄ ends, before relaxing and in one cell of its face, in O₂, NbO₂ at 0.3 Å, Bi₂ at 1.0 Å, NbO₂ at 1.6 Å", "Ni₃Sn₄ ends, before relaxing and in one cell of its face, in Ni, Sn at 0.8 Å, Sn at 2.0 Å, Ni at 2.5 Å"], "other_endings": ["with Ni₃Sn₄ ending in Sn, Ni at 0.8 Å, Sn at 1.7 Å, Sn at 2.9 Å, the search's own cells rank 0.15 J/m² behind in the same DFT, and that pair was taken no further", "with Ni₃Sn₄ ending in Sn, Ni at 0.5 Å, Ni at 1.3 Å, Sn at 1.8 Å, the search's own cells rank 0.22 J/m² behind in the same DFT, and that pair was taken no further"], "bonding": "shortest distance across 1.89 Å (Ni–O, the film's atom first); contacts within 1.17 times their covalent radii and 0.7 Å of both atoms' shortest: Ni–O 6.9 per nm² at 1.89–1.95 Å, Ni–Bi 1.7 per nm² at 2.59 Å", "structure": {"cell_A": [[4.98, 0.0, 0.0], [0.0, 11.672, 0.0], [0.0, 0.0, 44.8]], "symbols": "O O O O Nb Bi Bi Nb O O O O O O O O Nb Bi Bi Nb O O O O O O O O Nb Bi Bi Nb O O O O O O O O Nb Bi Bi Nb O O O O O O O O Nb Bi Bi Nb O O O O O O O O Nb Bi Bi Nb O O O O O O O O Nb Bi Bi Nb O O O O Sn Sn Ni Ni Sn Sn Ni Sn Sn Ni Ni Sn Sn Ni Sn Sn Ni Ni Sn Sn Ni Sn Sn Ni Ni Sn Sn Ni Sn Sn Ni Ni Sn Sn Ni Sn Sn Ni Ni Sn Sn Ni", "substrate_atoms": 84, "positions_from_the_learned_potential_A": [[4.59, 1.91, 6.86], [2.99, 4.32, 6.62], [4.84, 7.67, 7.44], [2.46, 9.2, 7.04], [3.68, 3.26, 7.83], [0.84, 0.42, 7.68], [1.26, 6.07, 7.42], [3.58, 8.79, 8.31], [0.2, 4.34, 8.53], [2.26, 2.03, 8.44], [4.41, 10.63, 8.62], [2.59, 6.93, 8.83], [0.12, 1.4, 9.54], [2.66, 4.23, 9.53], [4.81, 8.13, 10.13], [2.44, 9.41, 9.96], [1.33, 2.95, 10.14], [3.81, 11.59, 10.6], [3.64, 5.93, 10.55], [1.2, 8.73, 11.18], [0.06, 3.66, 11.26], [2.43, 2.1, 11.32], [0.45, 10.56, 11.53], [2.01, 6.95, 11.56], [4.56, 1.15, 12.51], [2.91, 4.68, 12.51], [0.02, 8.08, 12.84], [2.47, 9.42, 12.84], [3.73, 2.92, 12.9], [1.12, 0.0, 13.46], [1.37, 5.84, 13.46], [3.73, 8.75, 14.02], [0.02, 3.59, 14.08], [2.47, 2.25, 14.08], [4.56, 10.52, 14.41], [2.91, 6.99, 14.41], [0.42, 1.15, 15.35], [2.07, 4.68, 15.35], [4.96, 8.08, 15.68], [2.51, 9.42, 15.68], [1.24, 2.92, 15.74], [3.86, 0.0, 16.3], [3.61, 5.84, 16.3], [1.24, 8.75, 16.86], [4.96, 3.59, 16.92], [2.51, 2.25, 16.92], [0.42, 10.52, 17.25], [2.07, 6.99, 17.25], [4.56, 1.15, 18.19], [2.91, 4.68, 18.19], [0.02, 8.08, 18.52], [2.47, 9.42, 18.52], [3.73, 2.92, 18.58], [1.12, 0.0, 19.14], [1.37, 5.84, 19.14], [3.73, 8.75, 19.7], [0.02, 3.59, 19.76], [2.47, 2.25, 19.76], [4.56, 10.52, 20.09], [2.91, 6.99, 20.09], [0.48, 1.1, 21.14], [1.99, 4.75, 21.11], [0.04, 7.98, 21.27], [2.44, 9.56, 21.27], [1.26, 2.91, 21.42], [3.83, 11.65, 22.02], [3.65, 5.82, 21.97], [1.27, 8.72, 22.43], [0.05, 3.49, 22.71], [2.61, 2.34, 22.57], [0.12, 10.23, 23.1], [2.47, 7.27, 22.97], [4.46, 1.05, 24.02], [2.99, 4.73, 23.97], [0.14, 7.62, 23.95], [2.42, 9.68, 24.02], [3.72, 2.88, 24.28], [1.38, 0.05, 24.61], [1.11, 5.56, 24.77], [3.72, 8.56, 24.79], [4.96, 3.55, 25.55], [2.34, 2.29, 25.4], [4.54, 9.62, 26.05], [2.79, 7.25, 25.71], [1.83, 4.76, 38.18], [4.61, 6.71, 37.2], [2.18, 6.71, 36.38], [0.74, 4.76, 35.63], [3.26, 4.76, 35.11], [1.0, 6.71, 33.96], [4.66, 4.77, 33.02], [3.29, 2.85, 32.12], [1.06, 4.77, 30.9], [3.59, 4.73, 30.31], [2.13, 2.77, 29.57], [4.68, 6.7, 28.77], [2.39, 4.64, 27.9], [1.54, 6.73, 27.03], [1.83, 0.87, 38.18], [4.61, 2.82, 37.2], [2.18, 2.82, 36.38], [0.74, 0.87, 35.63], [3.26, 0.87, 35.11], [1.0, 2.82, 33.96], [4.66, 0.88, 33.02], [3.29, 10.6, 32.16], [1.05, 0.94, 31.0], [3.56, 0.91, 30.43], [2.1, 10.63, 29.82], [4.64, 2.76, 28.86], [2.34, 0.76, 27.9], [1.12, 2.7, 26.85], [1.83, 8.65, 38.18], [4.61, 10.6, 37.2], [2.18, 10.6, 36.38], [0.74, 8.65, 35.63], [3.26, 8.65, 35.11], [1.0, 10.6, 33.96], [4.66, 8.66, 33.02], [3.3, 6.68, 32.08], [1.07, 8.59, 30.98], [3.6, 8.65, 30.38], [2.19, 6.71, 29.61], [4.62, 10.66, 29.09], [2.27, 8.87, 28.03], [0.86, 10.7, 26.9]], "relaxed_positions_A": [[4.59, 1.91, 6.86], [2.99, 4.32, 6.62], [4.84, 7.67, 7.44], [2.46, 9.2, 7.04], [3.68, 3.26, 7.83], [0.84, 0.42, 7.68], [1.26, 6.07, 7.42], [3.58, 8.79, 8.31], [0.2, 4.34, 8.53], [2.26, 2.03, 8.44], [4.41, 10.63, 8.62], [2.59, 6.93, 8.83], [0.12, 1.4, 9.54], [2.66, 4.23, 9.53], [4.81, 8.13, 10.13], [2.44, 9.41, 9.96], [1.33, 2.95, 10.14], [3.81, 11.59, 10.6], [3.64, 5.93, 10.55], [1.2, 8.73, 11.18], [0.06, 3.66, 11.26], [2.43, 2.1, 11.32], [0.45, 10.56, 11.53], [2.01, 6.95, 11.56], [4.56, 1.15, 12.51], [2.91, 4.68, 12.51], [0.02, 8.08, 12.84], [2.47, 9.42, 12.84], [3.73, 2.92, 12.9], [1.12, 0.0, 13.46], [1.37, 5.84, 13.46], [3.73, 8.75, 14.02], [0.02, 3.59, 14.08], [2.47, 2.25, 14.08], [4.56, 10.52, 14.41], [2.91, 6.99, 14.41], [0.42, 1.15, 15.35], [2.07, 4.68, 15.35], [4.96, 8.08, 15.68], [2.51, 9.42, 15.68], [1.24, 2.92, 15.74], [3.86, 0.0, 16.3], [3.61, 5.84, 16.3], [1.24, 8.75, 16.86], [4.96, 3.59, 16.92], [2.51, 2.25, 16.92], [0.42, 10.52, 17.25], [2.07, 6.99, 17.25], [4.56, 1.15, 18.19], [2.91, 4.68, 18.19], [0.02, 8.08, 18.52], [2.47, 9.42, 18.52], [3.73, 2.92, 18.58], [1.12, 0.0, 19.14], [1.37, 5.84, 19.14], [3.73, 8.75, 19.7], [0.02, 3.59, 19.76], [2.47, 2.25, 19.76], [4.56, 10.52, 20.09], [2.91, 6.99, 20.09], [0.49, 1.09, 21.13], [1.98, 4.76, 21.11], [0.04, 7.99, 21.27], [2.43, 9.56, 21.25], [1.25, 2.92, 21.42], [3.83, 11.64, 22.02], [3.65, 5.82, 21.99], [1.27, 8.72, 22.45], [0.04, 3.49, 22.7], [2.59, 2.35, 22.56], [0.1, 10.23, 23.11], [2.51, 7.31, 22.97], [4.42, 1.04, 24.0], [2.99, 4.74, 23.98], [0.16, 7.62, 23.97], [2.4, 9.69, 24.01], [3.7, 2.87, 24.29], [1.38, 0.07, 24.57], [1.07, 5.53, 24.8], [3.71, 8.56, 24.79], [4.95, 3.52, 25.56], [2.33, 2.29, 25.4], [4.47, 9.61, 26.09], [2.79, 7.28, 25.72], [1.82, 4.78, 38.21], [4.6, 6.73, 37.22], [2.17, 6.73, 36.4], [0.73, 4.78, 35.66], [3.26, 4.78, 35.14], [1.0, 6.73, 33.98], [4.65, 4.79, 33.05], [3.27, 2.88, 32.16], [1.05, 4.78, 30.89], [3.58, 4.74, 30.33], [2.15, 2.75, 29.48], [4.68, 6.71, 28.77], [2.48, 4.65, 27.85], [1.53, 6.74, 27.04], [1.82, 0.89, 38.21], [4.6, 2.84, 37.22], [2.17, 2.84, 36.4], [0.73, 0.89, 35.66], [3.26, 0.89, 35.14], [1.0, 2.84, 33.98], [4.65, 0.89, 33.05], [3.26, 10.61, 32.19], [1.05, 0.96, 31.03], [3.55, 0.93, 30.52], [2.11, 10.67, 29.81], [4.66, 2.74, 28.91], [2.47, 0.72, 27.81], [1.12, 2.69, 26.87], [1.82, 8.67, 38.21], [4.6, 10.62, 37.22], [2.17, 10.62, 36.4], [0.73, 8.67, 35.66], [3.26, 8.67, 35.14], [1.0, 10.62, 33.98], [4.65, 8.68, 33.05], [3.28, 6.71, 32.1], [1.05, 8.6, 31.0], [3.59, 8.67, 30.36], [2.2, 6.73, 29.61], [4.63, 10.71, 29.13], [2.23, 8.91, 28.0], [0.77, 10.74, 26.89]], "largest_force_eV_per_A": 0.042}, "notes_on_the_results": {"warnings": ["The crystals have begun to react or mix, and the values include that. These atoms have lost at least half of their shortest bonds to their own crystal, and are bonded to the other: 1 O of BiNbO₄ (from Bi to Ni).", "Alone, the slab of BiNbO₄ has rearranged, moving an atom of Bi by 1.3 Å. Its bare levels are that slab's, and the work is measured against it.", "Alone, the slab of Ni₃Sn₄ has rearranged, moving an atom of Ni by 2.5 Å. Its bare levels are that slab's, and the work is measured against it.", "The joined cell is the search's own, and wasn't started again from the lower bare slabs, so it may not be the lowest. A lower one would have a higher work, and could have another line-up and dipole.", "The comparison with measurements had each search's own bare slabs and joined cell, so it doesn't test a work that is found this way.", "The comparison with measurements had no search of the whole zone, and took every spin–orbit shift from r²SCAN, so it doesn't test how the edges of BiNbO₄ are found here."]}, "run_times": ["structure search with the learned potential PET-MAD and D3 (126 atoms): 343 s on 16 vCPUs (Intel Xeon).", "r²SCAN+rVV10 potentials and edges of a bulk crystal in our DFT code (24 atoms): 6 s on 16 vCPUs (AMD EPYC).", "HSE06 band edges of a bulk crystal in our DFT code (24 atoms): 8 s on 60 vCPUs (AMD EPYC).", "r²SCAN+rVV10 relaxation of a slab in our DFT code, 7 runs (42 to 126 atoms): 91 to 1,002 s each on 16 vCPUs (Intel Xeon).", "r²SCAN+rVV10 single point of a slab in our DFT code, 3 runs (126 atoms): 184 to 345 s each on 60 vCPUs (AMD EPYC, Intel Xeon).", "r²SCAN+rVV10 single point of a slab in our DFT code, 4 runs (42 to 84 atoms): 110 to 332 s each on 16 vCPUs (Intel Xeon).", "r²SCAN+rVV10 single point of the table's slab in our DFT code (84 atoms): 153 s on 16 vCPUs (AMD EPYC).", "r²SCAN+rVV10 relaxation of the film that starts from the table's slab in our DFT code (42 atoms): 173 s on 16 vCPUs (Intel Xeon).", "r²SCAN+rVV10 single point of the film that starts from the table's slab in our DFT code (42 atoms): 174 s on 16 vCPUs (Intel Xeon).", "HSE06 band edges of BiNbO₄, at listed points and over the zone, in our DFT code (24 atoms): 23 s on 16 vCPUs (Intel Xeon).", "HSE06 band edges of BiNbO₄ over the zone, without and with spin–orbit coupling, each started from r²SCAN, in our DFT code (24 atoms): 399 s on 16 vCPUs (Intel Xeon)."]}